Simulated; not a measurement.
{"material": "Cmcm TiSi₂(010) on Pcca BiGaO₃(100)", "family": "metals on semiconductors and insulators", "design": {"substrate": "BiGaO3", "film": "TiSi2 Cmcm", "fit": 1}, "method": "One abrupt interface between two stoichiometric slabs in vacuum, at 0 K, with the film strained to the substrate. Indices are on the axes of each space group's standard setting. Each crystal was relaxed beforehand in r²SCAN+rVV10 in VASP. The learned potential PET-MAD ranked its faces and endings, and with D3 chose the arrangement, and but for magnetic metals and some other magnets set the film's thinning and inner displacements and each slab's far face, which DFT holds as they are. r²SCAN+rVV10 in our DFT code (PAW, 480 eV, dipole correction) relaxed up to 6 Å on each side of the interface, and the same atoms of each slab alone, for up to three pairs of endings. The values are those of the pair with the highest work of separation less the cost of its two cuts, which is the potential's less what the bare slabs gain in DFT. Band edges are those of the unstrained bulk crystals in HSE06, plus any spin–orbit shift from r²SCAN in VASP, lined up by the atoms' potentials in each slab's middle, and followed to the interface along any field there.", "check_against_measurements": {"summary": "The barriers were compared with published measurements on 249 pairs, whatever face was measured and with a pair's two barriers related by its measured gap, and were 0.45 eV off for electrons and 0.53 for holes (root mean square), with the largest misses on wide gaps. Their differences between two substrates under one metal beat predicting none, though for electrons only narrowly without the gaps of over 5 eV, but those between two metals on one substrate didn't: they were 0.44 eV off against 0.38, though 70% of those measured at 0.2 eV or more had the right sign. The works were compared with those of 62 pairs, mostly from liquid drops on ceramics or glass and then raised by 28% (the median by which the solid metals' calculated surface energies exceed their liquids' measured surface tensions), and were 0.76 J/m² too high on average, most of all on nitrides, SiC and diamond, and their differences were worse than predicting none (1.04 against 0.54 J/m²). The dipole is unchecked. Where two metals' barriers were calculated to differ by 0.65 eV or more, the measured difference was typically a third of that, so a ranking of metals is the calculation's, and may not hold in real contacts. The 25 electron barriers that were calculated at 0.6 eV or less, with 1.5 eV or more for holes, were 0.5 eV too low on average. About a fifth of the library was added after this comparison: most of its magnets, ordered alloys and semimetals, every crystal of over 24 atoms, and those with Pr, Nd or a noble gas. Eleven electron barriers with those metals, seven of them Cr's, were then 0.77 eV off, or 0.43 without Cr on BN, which was 2.2 eV too low. Three more were stopped unfinished.", "properties": {"electron barrier": {"bar": "missed, with an error in a change of substrate of 0.63 eV, against a bar of 0.40 and 1.31 for predicting no change", "least_change_taken_as_resolved": "0.65 eV"}, "hole barrier": {"bar": "missed, with an error in a change of substrate of 0.80 eV, against a bar of 0.40 and 1.71 for predicting no change", "least_change_taken_as_resolved": "0.8 eV"}}, "failed": {"a barrier's change between two metals on one substrate": "an error of 0.44 eV, against a bar of 0.40 and 0.38 for predicting no change", "work of separation": "an error in a change of 1.04 J/m², against a bar of 0.45 and 0.54 for predicting no change"}}, "known_limit": "Against measurements of liquid metals on crystals with a gap, this method's works of separation did worse than predicting no change. They are those of ideal, clean faces, and can be many times the measured ones, above all on diamond, SiC and nitrides.", "warnings": ["Nothing tests how far the two crystals would react in time, or whether this interface could be grown. Other faces, endings or oxygen contents can give very different values."], "caution": "Some of these results are doubtful; see the notes after them.", "substrate": {"formula": "BiGaO3", "space_group": "Pcca", "lattice_lengths_A": [5.413, 5.143, 9.878], "face": "(100)", "cells_in_the_ending": 1, "outer_planes_before_relaxing": "O, O₂ at 0.5 Å, Bi₂Ga₂ at 1.4 Å, O₂ at 2.2 Å (the cut goes through a plane of O₂, and leaves it partly filled, with O)", "on_the_relaxed_bare_face": "each element's outermost atom lies at a depth of 0.0 Å for Bi, 0.1 Å for O and 1.3 Å for Ga", "hse06_gap_eV": 2.94, "r2scan_rvv10_gap_without_spin_orbit_coupling_eV": 2.34, "spin_orbit_coupling_included": true, "bare_ionisation_energy_eV": 6.12, "bare_electron_affinity_eV": 3.18}, "film": {"formula": "TiSi2", "space_group": "Cmcm", "lattice_lengths_A": [3.522, 13.501, 3.563], "face": "(010)", "cells_in_the_ending": 1, "outer_planes_before_relaxing": "Ti, Si at 0.6 Å, Si at 2.2 Å, Ti at 2.8 Å", "on_the_relaxed_bare_face": "each element's outermost atom lies at a depth of 0.0 Å for Si and 0.2 Å for Ti", "note": "The lattice lengths are the unstrained crystal's, and the bare levels the strained film's.", "bare_work_function_eV": 3.9}, "fit": "4 cells of TiSi₂(010) on 1 of BiGaO₃(100), with [10-1] along [010], in 50.8 Å² and 118 atoms; the film is strained by +2.7% and −1.5% in the plane and −0.2% along its normal", "values": {"electron_barrier_eV": 0.6, "hole_barrier_eV": 2.34, "work_of_separation_J_per_m2": 2.12, "shortest_distance_across_A": 1.78, "interface_dipole_eV": 0.13}, "standard_errors": {}, "definitions": {"electron_barrier_eV": "The substrate's conduction edge less the Fermi level.", "hole_barrier_eV": "The Fermi level less the substrate's valence edge.", "work_of_separation_J_per_m2": "The energy to part the interface into two relaxed slabs, with the film still strained.", "shortest_distance_across_A": "The shortest distance between an atom of the substrate and one of the film.", "interface_dipole_eV": "How far joining raises the film's levels against the substrate's, from where a common vacuum level puts them."}, "search": ["the learned potential PET-MAD, with D3's dispersion, relaxed 40 placings of 3 pairs of endings, and has a work of separation of 2.23 J/m² for this one", "BiGaO₃ ends, before relaxing and in one cell of its face, in O, O₂ at 0.5 Å, Bi₂Ga₂ at 1.4 Å, O₂ at 2.2 Å (the cut goes through a plane of O₂, and leaves it partly filled, with O)", "TiSi₂ ends, before relaxing and in one cell of its face, in Ti, Si at 0.6 Å, Si at 2.2 Å, Ti at 2.8 Å"], "other_endings": ["in the same DFT with TiSi₂ ending in Si, Ti at 0.6 Å, Si₂ at 2.6 Å, which ranks 0.54 J/m² behind: electron barrier 0.52 eV, hole barrier 2.42 eV, dipole +0.50 eV and work of separation 1.50 J/m², with a bare work function of 4.20 eV for TiSi₂ and Si–O nearest across (its joined cell's furthest atom, of O, moved 0.56 Å; less sure, for a rearranged bare slab)", "in the same DFT with TiSi₂ ending in Si₂, Ti at 2.0 Å, Si at 2.6 Å, which ranks 0.66 J/m² behind: electron barrier 0.08 eV, hole barrier 2.87 eV, dipole +2.00 eV and work of separation 1.49 J/m², with a bare work function of 5.26 eV for TiSi₂ and Si–O nearest across (its joined cell's furthest atom, of O, moved 0.85 Å; less sure, for a rearranged bare slab)"], "bonding": "shortest distance across 1.78 Å (Ti–O, the film's atom first); contacts within 1.17 times their covalent radii and 0.7 Å of both atoms' shortest: Ti–O 5.9 per nm² at 1.78–1.92 Å, Ti–Ga 2.0 per nm² at 2.82 Å, Ti–Bi 2.0 per nm² at 3.18 Å", "structure": {"cell_A": [[5.143, 0.0, 0.0], [0.0, 9.878, 0.0], [0.0, 0.0, 44.8]], "symbols": "O O O Bi Bi Ga Ga O O O O O O Bi Bi Ga Ga O O O O O O Bi Bi Ga Ga O O O O O O Bi Bi Ga Ga O O O O O O Bi Bi Ga Ga O O O O O O Bi Bi Ga Ga O O O O O O Bi Bi Ga Ga O O O Si Si Ti Si Si Ti Si Si Ti Si Si Ti Si Si Ti Si Si Ti Si Si Ti Si Si Ti Si Si Ti Si Si Ti Si Si Ti Si Si Ti Si Si Ti Si Si Ti Si Si Ti Si Si Ti", "substrate_atoms": 70, "positions_from_the_learned_potential_A": [[3.12, 6.97, 6.93], [1.65, 9.65, 6.94], [3.68, 4.16, 6.82], [0.26, 1.04, 7.71], [4.79, 5.83, 7.27], [2.75, 3.91, 8.35], [2.67, 8.46, 7.85], [4.21, 9.35, 8.46], [0.97, 4.08, 8.53], [3.4, 2.42, 9.22], [1.95, 7.8, 9.45], [1.08, 0.72, 9.7], [3.69, 5.31, 9.43], [0.04, 8.76, 10.44], [0.04, 3.75, 10.5], [2.57, 6.41, 10.51], [2.6, 1.41, 10.54], [3.91, 0.48, 11.38], [1.08, 5.54, 11.19], [1.84, 2.52, 11.83], [3.32, 7.3, 11.95], [1.19, 9.37, 12.36], [3.96, 4.44, 12.36], [0.0, 1.13, 13.2], [0.0, 6.06, 13.2], [2.57, 3.55, 13.2], [2.57, 8.49, 13.2], [3.96, 9.37, 14.04], [1.19, 4.44, 14.04], [3.29, 2.47, 14.55], [1.85, 7.41, 14.55], [1.19, 0.5, 15.06], [3.96, 5.44, 15.06], [0.0, 8.75, 15.9], [0.0, 3.81, 15.9], [2.57, 6.33, 15.9], [2.57, 1.39, 15.9], [3.96, 0.5, 16.75], [1.19, 5.44, 16.75], [1.85, 2.47, 17.26], [3.29, 7.41, 17.26], [1.19, 9.37, 17.77], [3.96, 4.44, 17.77], [0.0, 1.13, 18.61], [0.0, 6.06, 18.61], [2.57, 3.55, 18.61], [2.57, 8.49, 18.61], [3.96, 9.37, 19.45], [1.19, 4.44, 19.45], [3.35, 2.49, 20.0], [1.85, 7.41, 19.93], [1.1, 0.72, 20.54], [3.88, 5.39, 20.41], [0.07, 8.85, 21.3], [5.09, 3.87, 21.36], [2.56, 6.32, 21.28], [2.6, 1.44, 21.35], [3.73, 0.28, 22.26], [1.04, 5.66, 22.12], [1.92, 2.62, 22.63], [3.5, 7.46, 22.43], [1.25, 9.47, 23.23], [3.73, 4.66, 23.19], [0.47, 1.41, 24.23], [5.03, 6.23, 23.91], [2.69, 3.45, 24.19], [2.91, 8.81, 23.6], [4.25, 9.29, 24.86], [0.84, 4.34, 24.79], [2.38, 7.27, 24.81], [1.2, 0.71, 37.98], [3.76, 0.71, 37.96], [2.48, 9.35, 35.95], [2.48, 1.94, 35.47], [3.77, 8.12, 33.86], [3.76, 0.71, 33.25], [2.46, 9.36, 31.3], [2.48, 1.95, 31.26], [1.15, 0.72, 29.32], [3.71, 0.72, 28.71], [2.31, 9.41, 27.15], [4.85, 9.3, 26.59], [1.2, 5.65, 37.98], [3.76, 5.65, 37.96], [2.48, 4.41, 35.95], [2.48, 6.88, 35.47], [3.77, 3.18, 33.86], [3.76, 5.65, 33.25], [2.49, 4.41, 31.3], [2.48, 6.88, 31.28], [1.21, 5.65, 29.32], [3.8, 5.64, 28.79], [2.66, 4.42, 27.09], [0.13, 4.36, 26.53], [3.77, 8.12, 37.98], [1.19, 8.12, 37.96], [5.05, 6.88, 35.95], [5.05, 9.35, 35.47], [1.2, 5.65, 33.86], [1.19, 8.12, 33.25], [5.05, 6.89, 31.3], [5.03, 9.35, 31.28], [3.73, 8.12, 29.32], [1.15, 8.12, 28.76], [5.03, 6.84, 27.16], [2.44, 6.94, 26.55], [3.77, 3.18, 37.98], [1.19, 3.18, 37.96], [5.05, 1.95, 35.95], [5.05, 4.41, 35.47], [1.2, 0.71, 33.86], [1.19, 3.18, 33.25], [5.05, 1.95, 31.3], [5.06, 4.42, 31.28], [3.8, 3.17, 29.31], [1.26, 3.18, 28.67], [5.07, 1.91, 27.15], [2.51, 1.97, 26.58]], "relaxed_positions_A": [[3.12, 6.97, 6.93], [1.65, 9.65, 6.94], [3.68, 4.16, 6.82], [0.26, 1.04, 7.71], [4.79, 5.83, 7.27], [2.75, 3.91, 8.35], [2.67, 8.46, 7.85], [4.21, 9.35, 8.46], [0.97, 4.08, 8.53], [3.4, 2.42, 9.22], [1.95, 7.8, 9.45], [1.08, 0.72, 9.7], [3.69, 5.31, 9.43], [0.04, 8.76, 10.44], [0.04, 3.75, 10.5], [2.57, 6.41, 10.51], [2.6, 1.41, 10.54], [3.91, 0.48, 11.38], [1.08, 5.54, 11.19], [1.84, 2.52, 11.83], [3.32, 7.3, 11.95], [1.19, 9.37, 12.36], [3.96, 4.44, 12.36], [0.0, 1.13, 13.2], [0.0, 6.06, 13.2], [2.57, 3.55, 13.2], [2.57, 8.49, 13.2], [3.96, 9.37, 14.04], [1.19, 4.44, 14.04], [3.29, 2.47, 14.55], [1.85, 7.41, 14.55], [1.19, 0.5, 15.06], [3.96, 5.44, 15.06], [0.0, 8.75, 15.9], [0.0, 3.81, 15.9], [2.57, 6.33, 15.9], [2.57, 1.39, 15.9], [3.96, 0.5, 16.75], [1.19, 5.44, 16.75], [1.85, 2.47, 17.26], [3.29, 7.41, 17.26], [1.19, 9.37, 17.77], [3.96, 4.44, 17.77], [0.0, 1.13, 18.61], [0.0, 6.06, 18.61], [2.57, 3.55, 18.61], [2.57, 8.49, 18.61], [3.96, 9.37, 19.45], [1.19, 4.44, 19.45], [3.35, 2.48, 19.98], [1.86, 7.4, 19.92], [1.11, 0.71, 20.52], [3.88, 5.38, 20.4], [0.07, 8.84, 21.31], [5.09, 3.88, 21.35], [2.57, 6.32, 21.28], [2.6, 1.43, 21.33], [3.75, 0.29, 22.23], [1.05, 5.66, 22.1], [1.93, 2.61, 22.61], [3.5, 7.47, 22.43], [1.26, 9.52, 23.19], [3.71, 4.69, 23.15], [0.43, 1.43, 24.17], [5.05, 6.21, 23.92], [2.67, 3.48, 24.17], [2.9, 8.82, 23.6], [4.23, 9.37, 24.84], [0.81, 4.32, 24.78], [2.32, 7.34, 24.81], [1.18, 0.71, 38.03], [3.74, 0.71, 38.01], [2.46, 9.35, 36.0], [2.46, 1.94, 35.52], [3.75, 8.12, 33.9], [3.74, 0.71, 33.29], [2.44, 9.36, 31.33], [2.46, 1.94, 31.3], [1.14, 0.72, 29.33], [3.7, 0.72, 28.73], [2.34, 9.39, 27.19], [4.87, 9.33, 26.58], [1.18, 5.65, 38.03], [3.74, 5.65, 38.01], [2.46, 4.41, 36.0], [2.46, 6.88, 35.52], [3.75, 3.18, 33.9], [3.74, 5.65, 33.29], [2.47, 4.41, 31.33], [2.46, 6.88, 31.32], [1.19, 5.65, 29.35], [3.79, 5.63, 28.77], [2.6, 4.42, 27.12], [0.06, 4.39, 26.54], [3.75, 8.12, 38.03], [1.17, 8.11, 38.01], [5.03, 6.88, 36.0], [5.03, 9.35, 35.52], [1.17, 5.65, 33.9], [1.17, 8.12, 33.29], [5.03, 6.88, 31.34], [5.02, 9.35, 31.31], [3.72, 8.1, 29.33], [1.13, 8.11, 28.77], [5.03, 6.85, 27.14], [2.45, 6.93, 26.54], [3.75, 3.18, 38.03], [1.17, 3.18, 38.01], [5.03, 1.94, 36.0], [5.03, 4.41, 35.52], [1.17, 0.71, 33.9], [1.17, 3.18, 33.29], [5.03, 1.95, 31.34], [5.04, 4.41, 31.31], [3.76, 3.17, 29.32], [1.21, 3.19, 28.67], [5.02, 1.93, 27.15], [2.47, 1.96, 26.54]], "largest_force_eV_per_A": 0.061}, "notes_on_the_results": {"warnings": ["BiGaO₃'s bare levels, and so the dipole, are those of its partly filled plane, and may be far from a real surface's. So may the line-up, where the crystals hardly bond.", "Alone, the slab of BiGaO₃ has rearranged, moving an atom of Bi by 1.3 Å. Its bare levels are that slab's, and the work is measured against it."]}, "run_times": ["structure search with the learned potential PET-MAD and D3 (118 atoms): 463 s on 16 vCPUs (AMD EPYC).", "r²SCAN+rVV10 potentials and edges of a bulk crystal in our DFT code (20 atoms): 7 s on 16 vCPUs (AMD EPYC).", "HSE06 band edges of a bulk crystal in our DFT code (20 atoms): 26 s on 60 vCPUs (AMD EPYC).", "r²SCAN+rVV10 relaxation of a slab in our DFT code, 7 runs (48 to 118 atoms): 50 to 495 s each on 16 vCPUs (AMD EPYC).", "r²SCAN+rVV10 single point of a slab in our DFT code, 7 runs (48 to 118 atoms): 25 to 279 s each on 16 vCPUs (AMD EPYC, Intel Xeon)."]}